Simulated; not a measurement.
{"material": "P4/mmm TiAlN₂(001) [rock salt (100)] on F-43m YNiSb(100)", "family": "metals on semiconductors and insulators", "design": {"substrate": "YNiSb", "film": "TiAlN2", "fit": 1}, "method": "One abrupt interface between two stoichiometric slabs in vacuum, at 0 K, with the film strained to the substrate. Indices are on the axes of each space group's standard setting. Each crystal was relaxed beforehand in r²SCAN+rVV10 in VASP. The learned potential PET-MAD ranked its faces and endings, and with D3 chose the arrangement, and but for magnetic metals and some other magnets set the film's thinning and inner displacements and each slab's far face, which DFT holds as they are. r²SCAN+rVV10 in our DFT code (PAW, 480 eV, dipole correction) relaxed up to 6 Å on each side of the interface, and the same atoms of each slab alone, for up to three pairs of endings. The values are those of the pair with the highest work of separation less the cost of its two cuts, which is the potential's less what the bare slabs gain in DFT. Band edges are those of the unstrained bulk crystals in HSE06, plus any spin–orbit shift from r²SCAN in VASP, lined up by the atoms' potentials in each slab's middle, and followed to the interface along any field there.", "check_against_measurements": {"summary": "The barriers were compared with published measurements on 249 pairs, whatever face was measured and with a pair's two barriers related by its measured gap, and were 0.45 eV off for electrons and 0.53 for holes (root mean square), with the largest misses on wide gaps. Their differences between two substrates under one metal beat predicting none, though for electrons only narrowly without the gaps of over 5 eV, but those between two metals on one substrate didn't: they were 0.44 eV off against 0.38, though 70% of those measured at 0.2 eV or more had the right sign. The works were compared with those of 62 pairs, mostly from liquid drops on ceramics or glass and then raised by 28% (the median by which the solid metals' calculated surface energies exceed their liquids' measured surface tensions), and were 0.76 J/m² too high on average, most of all on nitrides, SiC and diamond, and their differences were worse than predicting none (1.04 against 0.54 J/m²). The dipole is unchecked. Where two metals' barriers were calculated to differ by 0.65 eV or more, the measured difference was typically a third of that, so a ranking of metals is the calculation's, and may not hold in real contacts. The 25 electron barriers that were calculated at 0.6 eV or less, with 1.5 eV or more for holes, were 0.5 eV too low on average. About a fifth of the library was added after this comparison: most of its magnets, ordered alloys and semimetals, every crystal of over 24 atoms, and those with Pr, Nd or a noble gas. Eleven electron barriers with those metals, seven of them Cr's, were then 0.77 eV off, or 0.43 without Cr on BN, which was 2.2 eV too low. Three more were stopped unfinished.", "properties": {"electron barrier": {"bar": "missed, with an error in a change of substrate of 0.63 eV, against a bar of 0.40 and 1.31 for predicting no change", "least_change_taken_as_resolved": "0.65 eV"}, "hole barrier": {"bar": "missed, with an error in a change of substrate of 0.80 eV, against a bar of 0.40 and 1.71 for predicting no change", "least_change_taken_as_resolved": "0.8 eV"}}, "failed": {"a barrier's change between two metals on one substrate": "an error of 0.44 eV, against a bar of 0.40 and 0.38 for predicting no change", "work of separation": "an error in a change of 1.04 J/m², against a bar of 0.45 and 0.54 for predicting no change"}}, "known_limit": "Against measurements of liquid metals on crystals with a gap, this method's works of separation did worse than predicting no change. They are those of ideal, clean faces, and can be many times the measured ones, above all on diamond, SiC and nitrides. Our DFT code often warns that a k-mesh, which is shifted off Γ, lacks the crystal's symmetry. For 107 bulk crystals with that warning, the HSE06 gaps were within 0.1 eV of VASP's. Its effect on the slabs is untested.", "warnings": ["Under this face, TiAlN₂'s ordered cell has planes with unlike shares of Al and Ti, where a random alloy's are alike. So its bare levels and the values belong to this ordering and ending, and needn't be the alloy's.", "TiAlN₂ is a small ordered cell, which stands for a crystal whose mixed atoms are usually disordered.", "Nothing tests how far the two crystals would react in time, or whether this interface could be grown. Other faces, endings or oxygen contents can give very different values."], "caution": "Some of these results are doubtful; see the notes after them.", "substrate": {"formula": "YNiSb", "space_group": "F-43m", "lattice_lengths_A": [6.312, 6.312, 6.312], "face": "(100)", "cells_in_the_ending": 2, "outer_planes_before_relaxing": "Ni, Y₂Sb₂ at 1.6 Å", "on_the_relaxed_bare_face": "each element's outermost atom lies at a depth of 0.0 Å for Ni, 1.1 Å for Sb and 1.1 Å for Y", "hse06_gap_eV": 0.4, "r2scan_rvv10_gap_without_spin_orbit_coupling_eV": 0.4, "spin_orbit_coupling_included": true, "bare_ionisation_energy_eV": 3.8, "bare_electron_affinity_eV": 3.4}, "film": {"formula": "TiAlN2", "space_group": "P4/mmm", "lattice_lengths_A": [2.923, 2.923, 4.207], "face": "(001)", "cells_in_the_ending": 1, "outer_planes_before_relaxing": "TiN, AlN at 2.1 Å", "on_the_relaxed_bare_face": "each element's outermost atom lies at a depth of 0.0 Å for N, 0.1 Å for Ti and 2.2 Å for Al", "note": "The lattice lengths are the unstrained crystal's, and the bare levels the strained film's.", "bare_work_function_eV": 1.67}, "fit": "5 cells of TiAlN₂(001) on 2 of YNiSb(100), with [2-10] along [001], in 39.8 Å² and 102 atoms; the film is strained by −3.4% and −3.4% in the plane and +3.2% along its normal", "values": {"electron_barrier_eV": 0.12, "hole_barrier_eV": 0.28, "work_of_separation_J_per_m2": 2.26, "shortest_distance_across_A": 1.9, "interface_dipole_eV": -1.85}, "standard_errors": {}, "definitions": {"electron_barrier_eV": "The substrate's conduction edge less the Fermi level.", "hole_barrier_eV": "The Fermi level less the substrate's valence edge.", "work_of_separation_J_per_m2": "The energy to part the interface into two relaxed slabs, with the film still strained.", "shortest_distance_across_A": "The shortest distance between an atom of the substrate and one of the film.", "interface_dipole_eV": "How far joining raises the film's levels against the substrate's, from where a common vacuum level puts them."}, "search": ["the learned potential PET-MAD, with D3's dispersion, relaxed 32 placings of 2 pairs of endings, and has a work of separation of 2.13 J/m² for this one", "YNiSb(100) is made neutral by a partly filled outer plane, and ends, before relaxing and in 2 cells of its face, in Ni, Y₂Sb₂ at 1.6 Å", "TiAlN₂ ends, before relaxing and in one cell of its face, in TiN, AlN at 2.1 Å", "TiAlN₂'s indices are on its ordered cell's axes, and its (001) is the (100) face of its parent rock salt"], "other_endings": ["in the same DFT with TiAlN₂ ending in AlN, TiN at 2.1 Å, which ranks 0.78 J/m² behind: electron barrier 0.17 eV, hole barrier 0.23 eV, dipole −1.25 eV and work of separation 1.51 J/m², with a bare work function of 2.32 eV for TiAlN₂ and N–Ni nearest across (its joined cell's furthest atom, of Al, moved 0.31 Å; less sure, for states deep in a bare slab's gap)"], "bonding": "shortest distance across 1.90 Å (N–Ni, the film's atom first); contacts within 1.17 times their covalent radii and 0.7 Å of both atoms' shortest: N–Ni 2.5 per nm² at 1.90 Å, Ti–Ni 5.0 per nm² at 2.49 Å, N–Y 5.0 per nm² at 2.95–2.98 Å, Ti–Sb 5.0 per nm² at 3.01–3.02 Å, Ti–Y 10.0 per nm² at 3.24–3.56 Å", "structure": {"cell_A": [[4.463, 4.463, 0.0], [-4.463, 4.463, 0.0], [0.0, 0.0, 48.0]], "symbols": "Ni Y Sb Y Sb Ni Ni Y Sb Y Sb Ni Ni Y Sb Y Sb Ni Ni Y Sb Y Sb Ni Ni Y Sb Y Sb Ni Ni Y Sb Y Sb Ni Ni Y Sb Y Sb Ni Al N Ti N Al N Ti N Al N Ti N Al N Ti N Al N Ti N Al N Ti N Al N Ti N Al N Ti N Al N Ti N Al N Ti N Al N Ti N Al N Ti N Al N Ti N Al N Ti N Al N Ti N", "substrate_atoms": 42, "positions_from_the_learned_potential_A": [[-2.23, 4.47, 7.05], [4.38, 4.47, 8.23], [-2.23, 2.24, 8.19], [0.08, 4.47, 8.23], [-2.23, 6.69, 8.18], [0.0, 6.7, 9.8], [-0.0, 2.23, 9.8], [-2.23, 6.69, 11.36], [0.01, 4.46, 11.37], [-2.23, 2.24, 11.36], [4.45, 4.46, 11.37], [-2.23, 4.46, 12.93], [2.23, 4.46, 12.93], [-4.46, 4.46, 14.51], [-2.23, 2.23, 14.51], [0.0, 4.46, 14.51], [-2.23, 6.69, 14.51], [-0.0, 6.69, 16.09], [-0.0, 2.23, 16.09], [2.23, 2.23, 17.66], [0.0, 4.46, 17.66], [-2.23, 2.23, 17.66], [0.0, 0.0, 17.66], [-2.23, 4.46, 19.24], [2.23, 4.46, 19.24], [-4.46, 4.46, 20.82], [-2.23, 2.23, 20.82], [0.0, 4.46, 20.82], [-2.23, 6.69, 20.82], [0.0, 6.69, 22.4], [0.0, 2.23, 22.4], [-2.24, 6.69, 23.95], [-0.01, 4.47, 23.97], [-2.23, 2.24, 23.95], [0.0, 8.92, 23.97], [-2.23, 4.46, 25.57], [2.23, 4.46, 25.51], [-0.07, 8.74, 27.13], [-2.11, 2.24, 27.08], [0.08, 4.64, 27.12], [2.11, 2.22, 27.08], [0.0, 2.23, 28.45], [0.91, 4.91, 40.87], [1.8, 3.12, 40.95], [1.8, 3.12, 38.73], [0.91, 4.9, 38.73], [0.91, 4.9, 36.59], [1.8, 3.12, 36.59], [1.8, 3.12, 34.45], [0.91, 4.9, 34.48], [0.93, 4.9, 32.26], [1.8, 3.13, 32.32], [1.82, 3.11, 30.01], [0.9, 4.9, 30.19], [3.59, 4.01, 40.87], [0.01, 6.69, 40.95], [0.02, 6.69, 38.73], [3.59, 4.01, 38.73], [3.59, 4.01, 36.59], [0.02, 6.69, 36.59], [0.02, 6.69, 34.45], [3.59, 4.01, 34.48], [3.56, 4.02, 32.26], [0.01, 6.69, 32.31], [0.01, 6.69, 30.17], [3.59, 4.01, 30.18], [0.02, 2.23, 40.87], [-3.56, 4.9, 40.95], [-3.55, 4.9, 38.73], [0.02, 2.22, 38.73], [0.02, 2.23, 36.59], [-3.55, 4.9, 36.59], [-3.56, 4.9, 34.45], [0.02, 2.22, 34.46], [0.02, 2.23, 32.31], [-3.57, 4.9, 32.34], [-3.54, 4.91, 30.25], [0.01, 2.23, 30.36], [-1.77, 5.8, 40.87], [-0.88, 4.01, 40.95], [-0.88, 4.01, 38.73], [-1.77, 5.79, 38.73], [-1.77, 5.8, 36.59], [-0.88, 4.01, 36.59], [-0.87, 4.01, 34.45], [-1.77, 5.8, 34.46], [-1.77, 5.82, 32.3], [-0.87, 4.02, 32.34], [-0.9, 4.0, 30.25], [-1.76, 5.79, 30.33], [-2.66, 3.12, 40.87], [2.69, 5.8, 40.95], [2.69, 5.8, 38.73], [-2.66, 3.12, 38.73], [-2.66, 3.12, 36.59], [2.69, 5.8, 36.59], [2.69, 5.79, 34.45], [-2.66, 3.12, 34.46], [-2.66, 3.1, 32.31], [2.69, 5.78, 32.32], [2.67, 5.81, 30.02], [-2.67, 3.13, 30.33]], "relaxed_positions_A": [[-2.23, 4.47, 7.05], [4.38, 4.47, 8.23], [-2.23, 2.24, 8.19], [0.08, 4.47, 8.23], [-2.23, 6.69, 8.18], [0.0, 6.7, 9.8], [-0.0, 2.23, 9.8], [-2.23, 6.69, 11.36], [0.01, 4.46, 11.37], [-2.23, 2.24, 11.36], [4.45, 4.46, 11.37], [-2.23, 4.46, 12.93], [2.23, 4.46, 12.93], [-4.46, 4.46, 14.51], [-2.23, 2.23, 14.51], [0.0, 4.46, 14.51], [-2.23, 6.69, 14.51], [0.0, 6.69, 16.09], [0.0, 2.23, 16.09], [2.23, 2.23, 17.66], [0.0, 4.46, 17.66], [-2.23, 2.23, 17.66], [0.0, 0.0, 17.66], [-2.23, 4.46, 19.24], [2.23, 4.46, 19.24], [-4.46, 4.46, 20.82], [-2.23, 2.23, 20.82], [0.0, 4.46, 20.82], [-2.23, 6.69, 20.82], [0.0, 6.69, 22.4], [0.0, 2.23, 22.4], [-2.23, 6.69, 23.95], [-0.0, 4.47, 24.0], [-2.23, 2.24, 23.95], [0.0, 8.91, 24.0], [-2.23, 4.46, 25.59], [2.23, 4.46, 25.5], [-0.14, 8.69, 27.22], [-2.08, 2.28, 27.07], [0.14, 4.69, 27.22], [2.09, 2.18, 27.06], [0.01, 2.23, 28.45], [0.91, 4.91, 40.92], [1.8, 3.12, 41.0], [1.8, 3.12, 38.78], [0.91, 4.9, 38.78], [0.91, 4.9, 36.64], [1.8, 3.12, 36.64], [1.8, 3.13, 34.49], [0.91, 4.91, 34.52], [0.93, 4.9, 32.26], [1.8, 3.14, 32.33], [1.82, 3.12, 29.91], [0.9, 4.91, 30.09], [3.58, 4.01, 40.92], [0.01, 6.69, 41.0], [0.01, 6.69, 38.78], [3.59, 4.01, 38.78], [3.58, 4.01, 36.64], [0.01, 6.69, 36.64], [0.01, 6.69, 34.47], [3.58, 4.01, 34.52], [3.56, 4.02, 32.27], [0.01, 6.69, 32.32], [0.01, 6.69, 30.16], [3.59, 4.01, 30.08], [0.01, 2.23, 40.92], [-3.56, 4.91, 41.0], [-3.56, 4.9, 38.78], [0.01, 2.23, 38.78], [0.01, 2.23, 36.64], [-3.56, 4.9, 36.64], [-3.56, 4.9, 34.48], [0.01, 2.23, 34.49], [0.01, 2.23, 32.3], [-3.58, 4.89, 32.35], [-3.54, 4.91, 30.2], [0.01, 2.23, 30.35], [-1.77, 5.8, 40.92], [-0.88, 4.01, 41.0], [-0.88, 4.01, 38.78], [-1.77, 5.8, 38.78], [-1.77, 5.8, 36.64], [-0.88, 4.01, 36.64], [-0.87, 4.01, 34.48], [-1.78, 5.8, 34.49], [-1.78, 5.82, 32.31], [-0.86, 4.02, 32.35], [-0.9, 4.01, 30.2], [-1.77, 5.79, 30.33], [-2.66, 3.12, 40.92], [2.69, 5.8, 41.0], [2.69, 5.8, 38.78], [-2.66, 3.12, 38.78], [-2.66, 3.12, 36.64], [2.69, 5.8, 36.64], [2.69, 5.79, 34.49], [-2.66, 3.12, 34.49], [-2.66, 3.1, 32.31], [2.69, 5.78, 32.33], [2.67, 5.8, 29.92], [-2.66, 3.12, 30.34]], "largest_force_eV_per_A": 0.058}, "notes_on_the_results": {"warnings": ["Alone, the slab of YNiSb has states deep in its gap, as a face that isn't fully reconstructed does. Its bare levels, the dipole and the work may therefore be far from a real surface's, and so may the line-up where the crystals hardly bond."]}, "run_times": ["structure search with the learned potential PET-MAD and D3 (102 atoms): 236 s on 16 vCPUs (AMD EPYC).", "r²SCAN+rVV10 potentials and edges of a bulk crystal in our DFT code (3 atoms): 7 s on 16 vCPUs (Intel Xeon).", "HSE06 band edges of a bulk crystal in our DFT code (3 atoms): 7 s on 16 vCPUs (AMD EPYC).", "r²SCAN+rVV10 relaxation of a slab in our DFT code, 4 runs (42 to 102 atoms): 62 to 789 s each on 16 vCPUs (Intel Xeon).", "r²SCAN+rVV10 single point of a slab in our DFT code, 4 runs (42 to 102 atoms): 94 to 373 s each on 16 vCPUs (Intel Xeon).", "r²SCAN+rVV10 relaxation of a slab in our DFT code (60 atoms): 148 s on 16 vCPUs (Intel Xeon).", "r²SCAN+rVV10 single point of a slab in our DFT code (60 atoms): 190 s on 16 vCPUs (Intel Xeon)."]}